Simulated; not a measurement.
{"material": "P6/mmm ScB₂(0001) on P-6m2 InSe(0001)", "family": "metals on semiconductors and insulators", "design": {"substrate": "InSe P-6m2", "film": "ScB2", "fit": 1}, "method": "One abrupt interface between two stoichiometric slabs in vacuum, at 0 K, with the film strained to the substrate. Indices are on the axes of each space group's standard setting. Each crystal was relaxed beforehand in r²SCAN+rVV10 in VASP. The learned potential PET-MAD ranked its faces and endings, and with D3 chose the arrangement, and but for magnetic metals and some other magnets set the film's thinning and inner displacements and each slab's far face, which DFT holds as they are. r²SCAN+rVV10 in our DFT code (PAW, 480 eV, dipole correction) relaxed up to 6 Å on each side of the interface, and the same atoms of each slab alone, for up to three pairs of endings. The values are those of the pair with the highest work of separation less the cost of its two cuts, which is the potential's less what the bare slabs gain in DFT. Band edges are those of the unstrained bulk crystals in HSE06, plus any spin–orbit shift from r²SCAN in VASP, lined up by the atoms' potentials in each slab's middle, and followed to the interface along any field there.", "check_against_measurements": {"summary": "The barriers were compared with published measurements on 249 pairs, whatever face was measured and with a pair's two barriers related by its measured gap, and were 0.45 eV off for electrons and 0.53 for holes (root mean square), with the largest misses on wide gaps. Their differences between two substrates under one metal beat predicting none, though for electrons only narrowly without the gaps of over 5 eV, but those between two metals on one substrate didn't: they were 0.44 eV off against 0.38, though 70% of those measured at 0.2 eV or more had the right sign. The works were compared with those of 62 pairs, mostly from liquid drops on ceramics or glass and then raised by 28% (the median by which the solid metals' calculated surface energies exceed their liquids' measured surface tensions), and were 0.76 J/m² too high on average, most of all on nitrides, SiC and diamond, and their differences were worse than predicting none (1.04 against 0.54 J/m²). The dipole is unchecked. Where two metals' barriers were calculated to differ by 0.65 eV or more, the measured difference was typically a third of that, so a ranking of metals is the calculation's, and may not hold in real contacts. The 25 electron barriers that were calculated at 0.6 eV or less, with 1.5 eV or more for holes, were 0.5 eV too low on average. About a fifth of the library was added after this comparison: most of its magnets, ordered alloys and semimetals, every crystal of over 24 atoms, and those with Pr, Nd or a noble gas. Eleven electron barriers with those metals, seven of them Cr's, were then 0.77 eV off, or 0.43 without Cr on BN, which was 2.2 eV too low. Three more were stopped unfinished.", "properties": {"electron barrier": {"bar": "missed, with an error in a change of substrate of 0.63 eV, against a bar of 0.40 and 1.31 for predicting no change", "least_change_taken_as_resolved": "0.65 eV"}, "hole barrier": {"bar": "missed, with an error in a change of substrate of 0.80 eV, against a bar of 0.40 and 1.71 for predicting no change", "least_change_taken_as_resolved": "0.8 eV"}}, "failed": {"a barrier's change between two metals on one substrate": "an error of 0.44 eV, against a bar of 0.40 and 0.38 for predicting no change", "work of separation": "an error in a change of 1.04 J/m², against a bar of 0.45 and 0.54 for predicting no change"}}, "known_limit": "Against measurements of liquid metals on crystals with a gap, this method's works of separation did worse than predicting no change. They are those of ideal, clean faces, and can be many times the measured ones, above all on diamond, SiC and nitrides.", "warnings": ["Nothing tests how far the two crystals would react in time, or whether this interface could be grown. Other faces, endings or oxygen contents can give very different values."], "caution": "Some of these results are doubtful; see the notes after them.", "substrate": {"formula": "InSe", "space_group": "P-6m2", "lattice_lengths_A": [4.026, 4.026, 16.891], "face": "(0001)", "cells_in_the_ending": 1, "outer_planes_before_relaxing": "Se, In at 1.3 Å", "on_the_relaxed_bare_face": "each element's outermost atom lies at a depth of 0.0 Å for Se and 1.3 Å for In", "hse06_gap_eV": 1.1, "r2scan_rvv10_gap_without_spin_orbit_coupling_eV": 0.79, "spin_orbit_coupling_included": true, "bare_ionisation_energy_eV": 5.66, "bare_electron_affinity_eV": 4.56}, "film": {"formula": "ScB2", "space_group": "P6/mmm", "lattice_lengths_A": [3.143, 3.143, 3.53], "face": "(0001)", "cells_in_the_ending": 1, "outer_planes_before_relaxing": "Sc, B₂ at 1.8 Å", "on_the_relaxed_bare_face": "each element's outermost atom lies at a depth of 0.0 Å for Sc and 1.7 Å for B", "note": "The lattice lengths are the unstrained crystal's, and the bare levels the strained film's.", "bare_work_function_eV": 4.02}, "fit": "7 cells of ScB₂(0001) on 4 of InSe(0001), with [1-540] along [11-20], in 56.1 Å² and 148 atoms; the film is strained by −3.2% and −3.2% in the plane and +1.2% along its normal", "values": {"electron_barrier_eV": 0.53, "hole_barrier_eV": 0.57, "work_of_separation_J_per_m2": 2.04, "shortest_distance_across_A": 2.54, "interface_dipole_eV": -1.07}, "standard_errors": {}, "definitions": {"electron_barrier_eV": "The substrate's conduction edge less the Fermi level.", "hole_barrier_eV": "The Fermi level less the substrate's valence edge.", "work_of_separation_J_per_m2": "The energy to part the interface into two relaxed slabs, with the film still strained.", "shortest_distance_across_A": "The shortest distance between an atom of the substrate and one of the film.", "interface_dipole_eV": "How far joining raises the film's levels against the substrate's, from where a common vacuum level puts them."}, "search": ["the learned potential PET-MAD, with D3's dispersion, relaxed 32 placings of 2 pairs of endings, and has a work of separation of 2.31 J/m² for this one", "InSe ends, before relaxing and in one cell of its face, in Se, In at 1.3 Å", "ScB₂ ends, before relaxing and in one cell of its face, in Sc, B₂ at 1.8 Å"], "other_endings": [], "bonding": "shortest distance across 2.54 Å (Sc–Se, the film's atom first); contacts within 1.17 times their covalent radii and 0.7 Å of both atoms' shortest: Sc–Se 21.4 per nm² at 2.54–3.00 Å", "structure": {"cell_A": [[8.052, 0.0, 0.0], [-4.026, 6.973, 0.0], [0.0, 0.0, 60.48]], "symbols": "Se In In Se Se In In Se Se In In Se Se In In Se Se In In Se Se In In Se Se In In Se Se In In Se Se In In Se Se In In Se Se In In Se Se In In Se Se In In Se Se In In Se Se In In Se Se In In Se B B Sc B B Sc B B Sc B B Sc B B Sc B B Sc B B Sc B B Sc B B Sc B B Sc B B Sc B B Sc B B Sc B B Sc B B Sc B B Sc B B Sc B B Sc B B Sc B B Sc B B Sc B B Sc B B Sc B B Sc B B Sc B B Sc B B Sc B B Sc", "substrate_atoms": 64, "positions_from_the_learned_potential_A": [[0.0, 0.01, 7.53], [0.0, 2.33, 8.81], [0.0, 2.32, 11.6], [0.0, 0.0, 12.86], [2.01, 1.16, 15.99], [0.0, 0.0, 17.25], [0.0, 0.0, 20.04], [2.01, 1.16, 21.31], [0.0, 0.0, 24.43], [0.0, 2.32, 25.7], [0.0, 2.32, 28.49], [0.0, 0.0, 29.75], [2.01, 1.16, 32.88], [4.02, 6.96, 34.16], [1.94, 0.32, 36.43], [5.65, 1.29, 38.51], [-2.01, 3.49, 7.53], [-2.01, 5.82, 8.81], [-2.01, 5.81, 11.6], [-2.01, 3.49, 12.86], [0.0, 4.65, 15.99], [-2.01, 3.49, 17.25], [-2.01, 3.49, 20.04], [0.0, 4.65, 21.31], [-2.01, 3.49, 24.43], [-2.01, 5.81, 25.7], [-2.01, 5.81, 28.49], [-2.01, 3.49, 29.75], [0.0, 4.65, 32.88], [6.03, 3.48, 34.2], [-0.04, 3.89, 36.47], [3.1, 4.69, 38.58], [4.03, 0.01, 7.53], [4.03, 2.33, 8.81], [4.03, 2.32, 11.6], [4.03, -0.0, 12.86], [6.04, 1.16, 15.99], [4.03, -0.0, 17.25], [4.03, -0.0, 20.04], [6.04, 1.16, 21.31], [4.03, -0.0, 24.43], [4.03, 2.32, 25.7], [4.03, 2.32, 28.49], [4.03, -0.0, 29.75], [6.04, 1.16, 32.88], [-0.0, 6.96, 34.18], [2.11, 6.25, 36.43], [1.02, 1.92, 38.6], [2.02, 3.49, 7.53], [2.02, 5.82, 8.81], [2.01, 5.81, 11.6], [2.01, 3.49, 12.86], [4.03, 4.65, 15.99], [2.01, 3.49, 17.25], [2.01, 3.49, 20.04], [4.03, 4.65, 21.31], [2.01, 3.49, 24.43], [2.01, 5.81, 25.7], [2.01, 5.81, 28.49], [2.01, 3.49, 29.75], [4.03, 4.65, 32.88], [2.01, 3.48, 34.2], [4.08, 2.7, 36.46], [-1.54, 5.39, 38.56], [3.78, 2.98, 52.95], [3.21, 4.64, 52.94], [4.93, 4.31, 51.26], [3.79, 2.98, 49.44], [3.21, 4.64, 49.44], [4.93, 4.31, 47.67], [3.78, 2.98, 45.88], [3.21, 4.64, 45.88], [4.93, 4.31, 44.11], [3.78, 2.99, 42.31], [3.22, 4.65, 42.33], [4.94, 4.31, 40.54], [1.48, 4.97, 52.95], [0.91, 6.63, 52.94], [2.63, 6.3, 51.26], [1.48, 4.97, 49.44], [0.91, 6.63, 49.44], [2.63, 6.3, 47.67], [1.48, 4.98, 45.88], [0.91, 6.64, 45.88], [2.64, 6.31, 44.11], [1.51, 4.98, 42.33], [0.92, 6.64, 42.34], [2.62, 6.36, 40.57], [0.91, 1.98, 52.95], [0.33, 3.64, 52.94], [2.06, 3.31, 51.26], [0.91, 1.98, 49.44], [0.34, 3.64, 49.44], [2.06, 3.32, 47.67], [0.91, 1.99, 45.88], [0.33, 3.65, 45.88], [2.06, 3.32, 44.11], [0.9, 1.98, 42.33], [0.34, 3.63, 42.31], [2.06, 3.31, 40.61], [-0.82, 6.96, 52.95], [2.63, 1.65, 52.94], [4.36, 1.32, 51.26], [-0.82, 6.96, 49.44], [2.64, 1.65, 49.44], [4.36, 1.32, 47.67], [-0.82, 6.97, 45.88], [2.63, 1.66, 45.88], [4.36, 1.33, 44.11], [-0.83, 6.96, 42.34], [2.61, 1.65, 42.33], [4.3, 1.32, 40.66], [-1.39, 3.97, 52.95], [-1.97, 5.63, 52.94], [-0.24, 5.3, 51.26], [-1.39, 3.98, 49.44], [-1.97, 5.64, 49.44], [-0.24, 5.31, 47.67], [-1.39, 3.98, 45.88], [-1.97, 5.64, 45.88], [-0.24, 5.31, 44.11], [-1.4, 3.97, 42.31], [-1.97, 5.63, 42.33], [-0.19, 5.3, 40.68], [6.08, 0.99, 52.95], [5.51, 2.64, 52.94], [-0.82, 2.32, 51.26], [6.09, 0.99, 49.44], [5.51, 2.65, 49.44], [-0.82, 2.32, 47.67], [6.08, 0.99, 45.88], [5.51, 2.65, 45.88], [-0.82, 2.32, 44.11], [6.08, 1.0, 42.33], [5.51, 2.65, 42.31], [-0.83, 2.32, 40.54], [4.36, 5.97, 52.95], [-0.24, 0.65, 52.94], [1.48, 0.32, 51.26], [4.36, 5.97, 49.44], [-0.24, 0.65, 49.44], [1.48, 0.33, 47.67], [4.36, 5.97, 45.88], [-0.24, 0.66, 45.88], [1.48, 0.33, 44.11], [4.36, 5.96, 42.29], [-0.24, 0.66, 42.29], [1.5, 0.28, 40.58]], "relaxed_positions_A": [[0.0, 0.01, 7.53], [0.0, 2.33, 8.81], [0.0, 2.32, 11.6], [0.0, 0.0, 12.86], [2.01, 1.16, 15.99], [0.0, 0.0, 17.25], [0.0, 0.0, 20.04], [2.01, 1.16, 21.31], [0.0, 0.0, 24.43], [0.0, 2.32, 25.7], [0.0, 2.32, 28.49], [0.0, 0.0, 29.75], [2.01, 1.16, 32.88], [4.01, 6.95, 34.19], [1.94, 0.34, 36.44], [5.64, 1.24, 38.45], [-2.01, 3.49, 7.53], [-2.01, 5.82, 8.81], [-2.01, 5.81, 11.6], [-2.01, 3.49, 12.86], [0.0, 4.65, 15.99], [-2.01, 3.49, 17.25], [-2.01, 3.49, 20.04], [0.0, 4.65, 21.31], [-2.01, 3.49, 24.43], [-2.01, 5.81, 25.7], [-2.01, 5.81, 28.49], [-2.01, 3.49, 29.75], [0.0, 4.65, 32.88], [6.02, 3.47, 34.23], [-0.03, 3.91, 36.5], [3.07, 4.69, 38.54], [4.03, 0.01, 7.53], [4.03, 2.33, 8.81], [4.03, 2.32, 11.6], [4.03, 0.0, 12.86], [6.04, 1.16, 15.99], [4.03, 0.0, 17.25], [4.03, 0.0, 20.04], [6.04, 1.16, 21.31], [4.03, 0.0, 24.43], [4.03, 2.32, 25.7], [4.03, 2.32, 28.49], [4.03, 0.0, 29.75], [6.04, 1.16, 32.88], [0.0, 6.96, 34.18], [2.08, 6.27, 36.4], [1.0, 1.92, 38.59], [2.02, 3.49, 7.53], [2.02, 5.82, 8.81], [2.01, 5.81, 11.6], [2.01, 3.49, 12.86], [4.03, 4.65, 15.99], [2.01, 3.49, 17.25], [2.01, 3.49, 20.04], [4.03, 4.65, 21.31], [2.01, 3.49, 24.43], [2.01, 5.81, 25.7], [2.01, 5.81, 28.49], [2.01, 3.49, 29.75], [4.03, 4.65, 32.88], [2.02, 3.48, 34.19], [4.06, 2.73, 36.46], [-1.59, 5.41, 38.51], [3.77, 2.97, 52.93], [3.19, 4.63, 52.93], [4.92, 4.3, 51.24], [3.77, 2.97, 49.43], [3.2, 4.63, 49.43], [4.92, 4.31, 47.65], [3.77, 2.98, 45.86], [3.2, 4.64, 45.86], [4.92, 4.3, 44.09], [3.77, 2.99, 42.28], [3.2, 4.64, 42.3], [4.93, 4.31, 40.55], [1.47, 4.96, 52.93], [0.89, 6.62, 52.93], [2.62, 6.29, 51.24], [1.47, 4.96, 49.43], [0.9, 6.62, 49.43], [2.62, 6.3, 47.65], [1.47, 4.97, 45.86], [0.9, 6.63, 45.86], [2.63, 6.3, 44.08], [1.49, 4.97, 42.3], [0.9, 6.64, 42.3], [2.61, 6.34, 40.56], [0.89, 1.98, 52.93], [0.32, 3.63, 52.93], [2.04, 3.3, 51.24], [0.9, 1.98, 49.43], [0.32, 3.64, 49.43], [2.05, 3.31, 47.65], [0.9, 1.98, 45.86], [0.32, 3.64, 45.86], [2.05, 3.31, 44.09], [0.89, 1.98, 42.3], [0.32, 3.63, 42.29], [2.05, 3.31, 40.59], [-0.83, 6.96, 52.93], [2.62, 1.64, 52.93], [4.34, 1.31, 51.24], [-0.83, 6.96, 49.43], [2.62, 1.64, 49.43], [4.35, 1.32, 47.65], [-0.83, 6.96, 45.86], [2.62, 1.65, 45.86], [4.34, 1.32, 44.08], [-0.84, 6.96, 42.3], [2.6, 1.65, 42.29], [4.31, 1.31, 40.63], [-1.41, 3.97, 52.93], [-1.98, 5.63, 52.93], [-0.26, 5.3, 51.24], [-1.4, 3.97, 49.43], [-1.98, 5.63, 49.43], [-0.25, 5.3, 47.65], [-1.4, 3.97, 45.86], [-1.98, 5.63, 45.86], [-0.25, 5.3, 44.08], [-1.41, 3.97, 42.28], [-1.98, 5.62, 42.3], [-0.21, 5.3, 40.65], [6.07, 0.98, 52.93], [5.49, 2.64, 52.93], [-0.83, 2.31, 51.24], [6.07, 0.98, 49.43], [5.5, 2.64, 49.43], [-0.83, 2.31, 47.65], [6.07, 0.98, 45.86], [5.5, 2.64, 45.86], [-0.83, 2.31, 44.09], [6.07, 0.99, 42.3], [5.5, 2.65, 42.28], [-0.85, 2.3, 40.55], [4.34, 5.96, 52.93], [-0.26, 0.64, 52.93], [1.47, 0.32, 51.24], [4.35, 5.96, 49.43], [-0.25, 0.65, 49.43], [1.47, 0.32, 47.65], [4.35, 5.97, 45.86], [-0.25, 0.65, 45.86], [1.47, 0.32, 44.08], [4.35, 5.96, 42.27], [-0.26, 0.66, 42.27], [1.48, 0.28, 40.58]], "largest_force_eV_per_A": 0.02}, "notes_on_the_results": {"warnings": ["The joined cell has rearranged, moving an atom of Se in InSe by 3.6 Å, and another search could end elsewhere."]}, "run_times": ["structure search with the learned potential PET-MAD and D3 (148 atoms): 355 s on 16 vCPUs (AMD EPYC).", "r²SCAN+rVV10 potentials and edges of a bulk crystal in our DFT code (8 atoms): 7 s on 16 vCPUs (AMD EPYC).", "HSE06 band edges of a bulk crystal in our DFT code (8 atoms): 10 s on 16 vCPUs (AMD EPYC).", "r²SCAN+rVV10 relaxation of a slab in our DFT code, 3 runs (64 to 148 atoms): 16 to 245 s each on 16 vCPUs (AMD EPYC).", "r²SCAN+rVV10 single point of a slab in our DFT code (148 atoms): 341 s on 60 vCPUs (Intel Xeon).", "r²SCAN+rVV10 single point of a slab in our DFT code, 2 runs (64 to 84 atoms): 44 to 239 s each on 16 vCPUs (AMD EPYC)."]}